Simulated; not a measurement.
{"series": "NH₂ replaced by F, on a rearranged form of amorphous Si₃N₄ with NH₂ and NH", "what_changes": "the coverage", "about": "These values are gathered from the members' own records, and the series may have further members that aren't given here. A pair of members is compared in the methods that have both. The methods disagree on it if two put it in opposite orders, each by more than any stated margin, and it's otherwise too close to tell if one is within that margin. Signs are counted likewise. A percentage is null where the mean size is within the margin. Agreement between methods doesn't show that they're right.", "quantities": [{"quantity": "the mean energy of NH₂(surface) + HF(g) → F(surface) + NH₃(g), in eV", "methods_and_checks": ["r²SCAN+rVV10, on the lowest structures that a search on learned potentials and DFT's relaxations found. A mean or a change counts from the starting surface. RPBE, rev-vdW-DF2 and HSE06 are single points on the r²SCAN+rVV10 structures and lattice, and of those only rev-vdW-DF2 has dispersion. The cell keeps the untreated lattice, so a modified layer can be strained. Energies have no zero-point, thermal or spin–orbit terms, and none is a barrier. These values haven't been checked against measurements. The starting surface is a rearranged form, which a search with nothing added found below the surface as it was first made."], "members": [{"member": "0.9 per nm²", "note": "The added atoms lie on the surface, and break none of its back bonds.", "r²SCAN+rVV10": -1.02, "RPBE": -1.16, "rev-vdW-DF2": -0.95, "HSE06": -1.07}, {"member": "1.7 per nm²", "note": "The added atoms lie on the surface, and break none of its back bonds.", "r²SCAN+rVV10": -0.98, "RPBE": -1.09, "rev-vdW-DF2": -0.9, "HSE06": -1.01}, {"member": "2.6 per nm²", "note": "The added atoms lie on the surface, and break none of its back bonds.", "r²SCAN+rVV10": -0.92, "RPBE": -1.0, "rev-vdW-DF2": -0.85, "HSE06": -0.94}], "agreement": {"margin": 0.03, "all methods": {"on_each_member's_sign": {"agree": 3, "disagree": 0}, "on_each_pair's_order": {"agree": 3, "disagree": 0}}, "RPBE against r²SCAN+rVV10": {"on_each_member's_sign": {"agree": 3, "disagree": 0}, "on_each_pair's_order": {"agree": 3, "disagree": 0}, "mean_difference": -0.11, "mean_absolute_difference_as_percent_of_the_mean_size": 11.3, "mean_absolute_difference_in_changes_between_members_as_percent_of_their_mean_size": 60.0}, "rev-vdW-DF2 against r²SCAN+rVV10": {"on_each_member's_sign": {"agree": 3, "disagree": 0}, "on_each_pair's_order": {"agree": 3, "disagree": 0}, "mean_difference": 0.0733, "mean_absolute_difference_as_percent_of_the_mean_size": 7.5, "mean_absolute_difference_in_changes_between_members_as_percent_of_their_mean_size": 10.0}, "HSE06 against r²SCAN+rVV10": {"on_each_member's_sign": {"agree": 3, "disagree": 0}, "on_each_pair's_order": {"agree": 3, "disagree": 0}, "mean_difference": -0.0333, "mean_absolute_difference_as_percent_of_the_mean_size": 3.4, "mean_absolute_difference_in_changes_between_members_as_percent_of_their_mean_size": 30.0}}}, {"quantity": "the rise of the vacuum level over the slab's inside, in eV", "methods_and_checks": ["r²SCAN+rVV10, on the lowest structures that a search on learned potentials and DFT's relaxations found. A mean or a change counts from the starting surface. RPBE, rev-vdW-DF2 and HSE06 are single points on the r²SCAN+rVV10 structures and lattice, and of those only rev-vdW-DF2 has dispersion. The cell keeps the untreated lattice, so a modified layer can be strained. Energies have no zero-point, thermal or spin–orbit terms, and none is a barrier. These values haven't been checked against measurements. The starting surface is a rearranged form, which a search with nothing added found below the surface as it was first made."], "members": [{"member": "0.9 per nm²", "r²SCAN+rVV10": 0.16, "RPBE": 0.15, "rev-vdW-DF2": 0.15, "HSE06": 0.16}, {"member": "1.7 per nm²", "r²SCAN+rVV10": 0.49, "RPBE": 0.47, "rev-vdW-DF2": 0.47, "HSE06": 0.5}, {"member": "2.6 per nm²", "r²SCAN+rVV10": 0.89, "RPBE": 0.87, "rev-vdW-DF2": 0.87, "HSE06": 0.92}], "agreement": {"margin": 0.03, "all methods": {"on_each_member's_sign": {"agree": 3, "disagree": 0}, "on_each_pair's_order": {"agree": 3, "disagree": 0}}, "RPBE against r²SCAN+rVV10": {"on_each_member's_sign": {"agree": 3, "disagree": 0}, "on_each_pair's_order": {"agree": 3, "disagree": 0}, "mean_difference": -0.0167, "mean_absolute_difference_as_percent_of_the_mean_size": 3.2, "mean_absolute_difference_in_changes_between_members_as_percent_of_their_mean_size": 1.4}, "rev-vdW-DF2 against r²SCAN+rVV10": {"on_each_member's_sign": {"agree": 3, "disagree": 0}, "on_each_pair's_order": {"agree": 3, "disagree": 0}, "mean_difference": -0.0167, "mean_absolute_difference_as_percent_of_the_mean_size": 3.2, "mean_absolute_difference_in_changes_between_members_as_percent_of_their_mean_size": 1.4}, "HSE06 against r²SCAN+rVV10": {"on_each_member's_sign": {"agree": 3, "disagree": 0}, "on_each_pair's_order": {"agree": 3, "disagree": 0}, "mean_difference": 0.0133, "mean_absolute_difference_as_percent_of_the_mean_size": 2.6, "mean_absolute_difference_in_changes_between_members_as_percent_of_their_mean_size": 4.1}}}]}